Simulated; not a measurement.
{"series": "Selective deposition: AlHMe₂ [hydridodimethylaluminium] on a layer of each inhibitor on bare TiN(100)", "what_changes": "the inhibitor", "about": "These values are gathered from the members' own records, and the series may have further members that aren't given here. A pair of members is compared in the methods that have both. The methods disagree on it if two put it in opposite orders, each by more than any stated margin, and it's otherwise too close to tell if one is within that margin. Signs are counted likewise. A percentage is null where the mean size is within the margin. Agreement between methods doesn't show that they're right.", "quantities": [{"quantity": "the whole precursor's adsorption energy on the full layer, in eV", "methods_and_checks": ["Plane-wave PAW DFT on slabs in the DFT code. Learned potentials proposed the structures, r²SCAN+rVV10 converged them, and any other method is a single point on those. Energies have no zero-point terms. Each member has the fastest of its searched reactions, by transition-state theory at 250 °C and 10 Pa, so the sort can change along the series. A product can fall back until its by-product leaves, or until a further step uses it up, which is assumed to take a second. An H atom that splits off an arriving molecule on a metal is assumed not to return. The layer is one packing in a small periodic cell, on an ideal slab, and a missing molecule repeats in every cell. A real layer has a range of gaps, and boundaries and dirt, and can spread aside to make room. A co-reactant can also change it, as by hydrolysing a silane's remaining ligands. So these numbers don't say whether a real film grows. No barrier in a layer has been checked against a measurement. Forty cases on layers were searched again, from another seed and with twice the effort. In r²SCAN+rVV10, 76 bound states moved by 0.06 eV on average (5% of the binding), and three were lower by 0.2 to 0.9 eV. 126 reactions' tops moved by 0.15 eV (13% of their mean distance from the gas's level): 12 were lower by 0.2 to 1.3 eV, and 14 higher by 0.2 to 1.0. So the fastest rate at 250 °C moved over a hundredfold on 17 of 75 faces. Both searches share their potentials and their rules for sites, and can miss the same path. These are calculated steps on ideal slabs, and no forecast of whether or where a film grows, even where the methods agree. A rule that we built on such steps called 22 of 50 published cases of selective deposition rightly (44%), where always saying “no selectivity” gets 25."], "members": [{"member": "BuSH [butanethiol]", "r²SCAN+rVV10": -0.37, "rev-vdW-DF2": -0.32, "optB88-vdW": -0.44}, {"member": "aniline", "r²SCAN+rVV10": -0.59, "rev-vdW-DF2": -0.46, "optB88-vdW": -0.6}], "agreement": {"margin": 0.1, "all methods": {"on_each_member's_sign": {"agree": 2, "disagree": 0}, "on_each_pair's_order": {"agree": 1, "disagree": 0}}, "rev-vdW-DF2 against r²SCAN+rVV10": {"on_each_member's_sign": {"agree": 2, "disagree": 0}, "on_each_pair's_order": {"agree": 1, "disagree": 0}, "mean_difference": 0.09, "mean_absolute_difference_as_percent_of_the_mean_size": 18.7, "mean_absolute_difference_in_changes_between_members_as_percent_of_their_mean_size": 36.4}, "optB88-vdW against r²SCAN+rVV10": {"on_each_member's_sign": {"agree": 2, "disagree": 0}, "on_each_pair's_order": {"agree": 1, "disagree": 0}, "mean_difference": -0.04, "mean_absolute_difference_as_percent_of_the_mean_size": 8.3, "mean_absolute_difference_in_changes_between_members_as_percent_of_their_mean_size": 27.3}}}, {"quantity": "the energy of the fastest reaction's top on the full layer, from the reactants, in eV"}, {"quantity": "the whole precursor's adsorption energy on the layer with one molecule missing, in eV", "methods_and_checks": ["Plane-wave PAW DFT on slabs in the DFT code. Learned potentials proposed the structures, r²SCAN+rVV10 converged them, and any other method is a single point on those. Energies have no zero-point terms. Each member has the fastest of its searched reactions, by transition-state theory at 250 °C and 10 Pa, so the sort can change along the series. A product can fall back until its by-product leaves, or until a further step uses it up, which is assumed to take a second. An H atom that splits off an arriving molecule on a metal is assumed not to return. The layer is one packing in a small periodic cell, on an ideal slab, and a missing molecule repeats in every cell. A real layer has a range of gaps, and boundaries and dirt, and can spread aside to make room. A co-reactant can also change it, as by hydrolysing a silane's remaining ligands. So these numbers don't say whether a real film grows. No barrier in a layer has been checked against a measurement. Forty cases on layers were searched again, from another seed and with twice the effort. In r²SCAN+rVV10, 76 bound states moved by 0.06 eV on average (5% of the binding), and three were lower by 0.2 to 0.9 eV. 126 reactions' tops moved by 0.15 eV (13% of their mean distance from the gas's level): 12 were lower by 0.2 to 1.3 eV, and 14 higher by 0.2 to 1.0. So the fastest rate at 250 °C moved over a hundredfold on 17 of 75 faces. Both searches share their potentials and their rules for sites, and can miss the same path. These are calculated steps on ideal slabs, and no forecast of whether or where a film grows, even where the methods agree. A rule that we built on such steps called 22 of 50 published cases of selective deposition rightly (44%), where always saying “no selectivity” gets 25."], "members": [{"member": "BuSH [butanethiol]", "r²SCAN+rVV10": -1.16, "rev-vdW-DF2": -0.9, "optB88-vdW": -1.1}, {"member": "aniline", "r²SCAN+rVV10": -1.92, "rev-vdW-DF2": -1.69, "optB88-vdW": -1.83}], "agreement": {"margin": 0.1, "all methods": {"on_each_member's_sign": {"agree": 2, "disagree": 0}, "on_each_pair's_order": {"agree": 1, "disagree": 0}}, "rev-vdW-DF2 against r²SCAN+rVV10": {"on_each_member's_sign": {"agree": 2, "disagree": 0}, "on_each_pair's_order": {"agree": 1, "disagree": 0}, "mean_difference": 0.245, "mean_absolute_difference_as_percent_of_the_mean_size": 15.9, "mean_absolute_difference_in_changes_between_members_as_percent_of_their_mean_size": 3.9}, "optB88-vdW against r²SCAN+rVV10": {"on_each_member's_sign": {"agree": 2, "disagree": 0}, "on_each_pair's_order": {"agree": 1, "disagree": 0}, "mean_difference": 0.075, "mean_absolute_difference_as_percent_of_the_mean_size": 4.9, "mean_absolute_difference_in_changes_between_members_as_percent_of_their_mean_size": 3.9}}}, {"quantity": "the energy of the fastest reaction's top on the layer with one molecule missing, from the reactants, in eV"}]}